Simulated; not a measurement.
{"subject": "Segregation of S to the Σ11 (332)[1-10] symmetric tilt boundary of Mo (bcc)", "series": ["Guests at the Σ11 (332)[1-10] symmetric tilt boundary of Mo (bcc), in which the guest changes", "S at the grain boundaries of Mo (bcc), in which the boundary changes", "S at the Σ11 (332)[1-10] symmetric tilt boundary of bcc metals, in which the host changes"], "method": "Plane-wave PAW r²SCAN, at a cutoff of 450 eV, with no spin–orbit coupling, zero-point energy or entropy. The periodic cell has 152 sites and one guest for every 0.93 nm² of the boundary, 10.3 Å from its images. Its size is fixed, and its second boundary, whose atoms are held, is 13.0 Å away. The learned potential PET-MAD proposed forms at the boundary from 54 starts. r²SCAN relaxed 7 of those forms, mostly the likeliest to be lowest. The perfect crystal, in a cell of 128 sites, was searched likewise. The starts had the guest both on sites and in holes, and an atom that it replaces goes to the perfect crystal. A guest beside a vacancy wasn't tried, and a large one may lie lower there. Relaxations ran to 0.015 eV/Å, looser than the program's default, on 4 k-points with a Gaussian smearing of 0.25 eV. Each energy is a single point on 24 k-points, at a smearing of 0.15 eV, with a search for lower electronic states, extrapolated to no smearing. In those the program solves a few k-points and interpolates to the rest, which isn't its default, and the search's trials take a coarser mesh. The other cells' meshes are about as dense. The other methods are such single points on r²SCAN's lowest structures, scaled to their own volume of Mo: PBEsol (300 eV, lengths × 0.9932) and RPBE (300 eV, lengths × 1.008). Neighbours are an element's atoms up to 1.25 times as far as its nearest. A segregation energy is a form's energy less that of the guest's lowest form in the perfect crystal, so a negative one means that the boundary binds it. Whether the guest would dissolve or precipitate isn't tested.", "known_errors": "In our tests on 14 cases in metals, twice the area moved the lowest segregation energy by 0.04 eV on average (6% of the mean size, and at most 0.20 eV), and the change in the work of separation by 0.05 eV on average (5% of the mean size, and at most 0.39 eV). Harder searches on other potentials found a form over 0.05 eV lower, in the bulk or at the boundary, in none of 40 random cases, and on the faces in 1 of 40.", "lab_check": "This sort missed its lab check, of segregation energies in metals. Differences between guests' enthalpies in one metal were off by 0.43 eV, or 139% of their measured size. The median of three of our higher-energy boundaries stood for a polycrystal. Ours is the lowest site's energy at 0 K, while a measurement is made hot, and averages over many sites.", "clean_boundary": {"method": "r²SCAN", "crystal": "bcc", "sigma": 11, "disorientation_deg": 50.48, "energy_J_m2": 1.934, "excess_volume_A": 0.22, "work_of_separation_J_m2": 4.58, "roomiest_hole_radius_A": 2.0, "roomiest_hole_radius_in_the_bulk_A": 1.76, "repeat_in_coincidence_cells": 1, "found_by": "A search of 5,443 trials on interatomic potentials, ranked by the learned PET-MAD, varied the grains' slide, the boundary's number of atoms and its repeat, at the crystal's composition. r²SCAN relaxed the lowest candidates, and this is the lowest of those that ended soundly, or the simplest that ties with it. Another form lies within 3% of its energy."}, "in_the_perfect_crystal": [{"form": "in place of Mo", "r²SCAN": {"site_without_the_guest": {"neighbours": "14 Mo at a mean 2.91 Å", "Voronoi_volume_A3": 15.6}, "guest_to_neighbours_A": {"Mo": [2.56, 2.56, 2.59, 2.6, 2.84, 2.85, 2.88, 2.89, 2.96, 3.16, 3.19]}, "guest_Voronoi_volume_A3": 15.5, "largest_move_of_the_host_A": 0.04, "guest_Bader_charge_e": -1.05}}], "at_the_boundary": [{"form": "interstitial, 0.7 Å from the plane", "such_places_per_nm2": 8.59, "r²SCAN": {"nearest_site_of_the_clean_cell_A": 1.79, "guest_to_neighbours_A": {"Mo": [2.27, 2.29, 2.33, 2.62, 2.62, 2.63, 2.63]}, "guest_Voronoi_volume_A3": 13.1, "largest_move_of_the_host_A": 0.58, "guest_Bader_charge_e": -1.18, "segregation_energy_eV": -2.26}}, {"form": "interstitial, 2.0 Å from the plane", "such_places_per_nm2": 8.59, "r²SCAN": {"nearest_site_of_the_clean_cell_A": 1.3, "guest_to_neighbours_A": {"Mo": [2.28, 2.29, 2.34, 2.6, 2.6, 2.64, 2.65]}, "guest_Voronoi_volume_A3": 13.3, "largest_move_of_the_host_A": 1.03, "guest_Bader_charge_e": -1.18, "segregation_energy_eV": -1.85}}, {"form": "in place of Mo, 0.6 Å from the plane", "such_places_per_nm2": 8.59, "r²SCAN": {"site_without_the_guest": {"neighbours": "12 Mo at a mean 2.84 Å", "Voronoi_volume_A3": 15.6}, "guest_off_that_site_A": 0.69, "guest_to_neighbours_A": {"Mo": [2.41, 2.44, 2.47, 2.55, 2.56, 2.57, 2.62]}, "guest_Voronoi_volume_A3": 14.8, "largest_move_of_the_host_A": 0.27, "guest_Bader_charge_e": -1.17, "segregation_energy_eV": -1.59}}, {"form": "in place of Mo, 1.9 Å from the plane", "such_places_per_nm2": 8.59, "r²SCAN": {"site_without_the_guest": {"neighbours": "12 Mo at a mean 2.83 Å", "Voronoi_volume_A3": 15.5}, "guest_to_neighbours_A": {"Mo": [2.43, 2.46, 2.48, 2.49, 2.5, 2.83, 2.9]}, "guest_Voronoi_volume_A3": 15.1, "largest_move_of_the_host_A": 0.52, "guest_Bader_charge_e": -1.13, "segregation_energy_eV": -1.45}}, {"form": "interstitial, 0.7 Å from the plane", "such_places_per_nm2": 8.59, "r²SCAN": {"nearest_site_of_the_clean_cell_A": 1.24, "guest_to_neighbours_A": {"Mo": [2.25, 2.25, 2.28, 2.32, 2.33]}, "guest_Voronoi_volume_A3": 14.2, "largest_move_of_the_host_A": 1.11, "guest_Bader_charge_e": -1.09, "segregation_energy_eV": -1.44}}], "lowest_form": {"segregation_energy_eV": {"r²SCAN": -2.26, "PBEsol": -1.93, "RPBE": -1.96}, "agreement": "The methods agree on the sign. In r²SCAN, PBEsol and RPBE the boundary binds the guest. They span 0.33 eV, or 15% of the largest."}, "cohesion": {"method": "The cell is parted at the weakest cut that was found for the clean boundary (others may be as weak) by 13 Å of vacuum, with a dipole correction, and relaxed. The change in the work of separation is the guest's energy on the faces less that in its lowest form at the boundary (Rice and Wang's measure), so a positive one strengthens it and a negative one embrittles it. This is ideal brittle parting, with no plasticity, and it matters only as far as the guest gathers there. r²SCAN relaxed 4 of the potential's forms on the faces.", "lab_check": "This sort passed its lab check, of the sign of a guest's effect on cohesion in metals. Most of those measurements are loose, and the size of the change is unchecked.", "with_the_guest_in_its_lowest_form_on_or_just_under_either_face": {"form": "added, 1.1 Å beyond the outermost plane of a face", "r²SCAN": {"guest_to_neighbours_A": {"Mo": [2.45, 2.49, 2.5]}, "largest_move_of_the_host_A": 0.1, "guest_Bader_charge_e": -0.96, "change_in_work_function_eV": 0.18, "segregation_energy_eV": -4.51}, "change_in_work_of_separation_eV_per_guest": {"r²SCAN": -2.25, "PBEsol": -1.98, "RPBE": -2.24}, "at_this_coverage": {"r²SCAN": {"J_m2": -0.39, "percent_of_the_clean_work": -8.5}}, "agreement": "The methods agree on the sign. In r²SCAN, PBEsol and RPBE it lowers the work of separation of the boundary. They span 0.27 eV, or 12% of the largest."}, "with_the_guest_left_where_that_cut_finds_it": {"form": "added, 1.5 Å beyond the outermost plane of a face", "r²SCAN": {"guest_to_neighbours_A": {"Mo": [2.39, 2.53, 2.53]}, "largest_move_of_the_host_A": 0.18, "guest_Bader_charge_e": -0.93, "change_in_work_function_eV": 0.37, "segregation_energy_eV": -4.5}, "change_in_work_of_separation_eV_per_guest": {"r²SCAN": -2.23, "PBEsol": -1.96, "RPBE": -2.26}, "at_this_coverage": {"r²SCAN": {"J_m2": -0.38, "percent_of_the_clean_work": -8.4}}, "agreement": "The methods agree on the sign. In r²SCAN, PBEsol and RPBE it lowers the work of this parting, which isn't the easiest. They span 0.30 eV, or 13% of the largest."}}, "structure": {"about": "The lowest form at the boundary, relaxed in r²SCAN, in Å, from the guest outwards. The boundary is normal to z.", "cell": [[8.912, 5.225, 0.0], [-8.912, 5.225, 0.0], [0.0, 0.0, 25.967]], "atoms": "S 0.00 0.00 0.00; Mo 0.00 1.03 -2.03; Mo 0.00 1.08 2.01; Mo 0.00 -2.33 -0.03; Mo -2.18 -0.61 -1.31; Mo 2.18 -0.61 -1.31; Mo 2.24 -0.48 1.29; Mo -2.24 -0.48 1.29; Mo 2.15 1.93 0.01; Mo -2.16 1.93 0.01; Mo 0.00 3.44 0.32; Mo 0.00 -1.40 3.18; Mo 0.00 -1.56 -3.17; Mo 2.33 -3.37 0.00; Mo -2.34 -3.37 0.00; Mo -2.28 2.29 -2.54; Mo 2.28 2.29 -2.54; Mo 2.24 2.45 2.54; Mo -2.25 2.45 2.54; Mo 2.21 -2.80 2.51; Mo -2.22 -2.80 2.51; Mo 2.23 -0.09 -3.85; Mo -2.23 -0.09 -3.85; Mo -2.21 -2.95 -2.52; Mo 2.21 -2.95 -2.51; Mo 2.22 0.06 3.88; Mo -2.23 0.06 3.88; Mo 0.00 -4.28 1.78; Mo 0.00 -4.46 -1.67; Mo 0.00 1.34 -4.57; Mo -4.42 0.78 -1.68; Mo 4.42 0.79 -1.68; Mo -0.01 1.51 4.59; Mo 4.42 0.97 1.80; Mo 0.00 3.71 -3.15; Mo -4.42 0.97 1.80; Mo 4.53 -1.93 0.27; Mo -4.53 -1.93 0.27; Mo 0.00 3.86 3.19; Mo -4.42 -1.54 -3.11; Mo 4.44 -1.39 3.15; Mo 4.42 -1.54 -3.11; Mo -4.45 -1.39 3.15; Mo 0.00 -3.75 4.51; Mo 0.00 -0.89 5.86; Mo 0.00 -1.07 -5.84; Mo 0.00 -3.93 -4.48; Mo 2.23 -2.31 5.18; Mo -2.23 -2.31 5.18; Mo -2.23 -2.49 -5.17; Mo 2.23 -2.49 -5.17; Mo -2.24 2.75 -5.18; Mo 2.24 2.75 -5.18; Mo 2.23 2.92 5.20; Mo -2.24 2.92 5.20; Mo -4.46 1.30 -4.46; Mo 4.46 1.30 -4.46; Mo 4.45 1.48 4.50; Mo -4.46 1.48 4.50; Mo 6.67 -0.47 1.26; Mo -6.67 -0.47 1.26; Mo -6.67 -0.62 -1.31; Mo 6.67 -0.62 -1.31; Mo 2.24 0.35 -6.51; Mo -2.24 0.36 -6.51; Mo 2.23 0.55 6.54; Mo -2.24 0.55 6.53; Mo 0.00 4.17 -5.83; Mo 0.00 4.36 5.86; Mo 0.00 1.78 -7.18; Mo 4.45 -1.07 -5.82; Mo -4.45 -1.07 -5.82; Mo 4.45 -0.88 5.86; Mo -4.46 -0.88 5.86; Mo 0.00 1.98 7.22; Mo -6.67 -0.10 -3.83; Mo 6.67 -0.10 -3.83; Mo 6.67 0.06 3.86; Mo -6.68 0.06 3.86; Mo 0.00 -3.24 7.20; Mo 0.00 -3.44 -7.17; Mo 2.22 -1.82 7.85; Mo -2.23 -1.82 7.85; Mo 2.23 -2.02 -7.83; Mo -2.23 -2.02 -7.83; Mo 0.00 -0.60 -8.52; Mo 0.00 -0.38 8.56; Mo 4.46 1.78 -7.17; Mo -4.46 1.78 -7.17; Mo 4.46 1.98 7.20; Mo -4.46 1.98 7.20; Mo 2.23 3.21 -7.84; Mo -2.24 3.21 -7.84; Mo 2.22 3.41 7.85; Mo -2.24 3.41 7.85; Mo 6.68 0.36 -6.50; Mo -6.68 0.36 -6.50; Mo 6.68 0.55 6.53; Mo -6.69 0.55 6.53; Mo 2.23 0.82 -9.16; Mo -2.24 0.82 -9.16; Mo 2.23 1.03 9.19; Mo -2.24 1.03 9.19; Mo 4.46 -0.60 -8.52; Mo -4.46 -0.60 -8.52; Mo 4.45 -0.39 8.56; Mo -4.46 -0.39 8.56; Mo 0.00 4.63 -8.52; Mo 0.00 4.84 8.56; Mo 0.00 2.25 -9.87; Mo -0.01 2.47 9.89; Mo -0.01 -2.75 9.89; Mo 0.00 -2.97 -9.87; Mo 2.22 -1.32 10.46; Mo -2.23 -1.32 10.46; Mo 2.22 -1.57 -10.50; Mo -2.23 -1.57 -10.50; Mo 4.45 2.25 -9.87; Mo -4.46 2.25 -9.87; Mo 4.45 2.47 9.89; Mo -4.46 2.47 9.89; Mo 0.00 -0.13 -11.20; Mo 2.22 3.66 -10.50; Mo -2.23 3.66 -10.50; Mo 6.68 0.82 -9.16; Mo -6.69 0.82 -9.16; Mo 0.00 0.14 11.37; Mo 2.22 3.91 10.46; Mo -2.23 3.91 10.46; Mo 6.68 1.03 9.19; Mo -6.69 1.03 9.19; Mo 2.22 1.55 11.68; Mo -2.23 1.55 11.68; Mo 2.22 1.30 -11.77; Mo 4.45 -0.13 -11.20; Mo -2.23 1.30 -11.77; Mo -4.46 -0.13 -11.19; Mo 4.45 0.14 11.37; Mo -4.46 0.14 11.37; Mo -0.01 5.10 -11.19; Mo 2.22 -3.68 11.68; Mo -2.23 -3.68 11.68; Mo 0.00 -5.09 11.37; Mo 0.00 -2.48 -12.68; Mo 0.00 2.75 -12.68; Mo 2.22 -1.07 12.98; Mo -2.23 -1.07 12.98; Mo 6.68 1.30 -11.77; Mo -6.69 1.30 -11.77; Mo 4.45 -2.48 -12.68; Mo -4.46 -2.48 -12.68; Mo 6.68 -1.07 12.98; Mo -6.69 -1.07 12.98"}, "run_times": ["relaxations with the learned potential PET-MAD, which propose the guest's sites, 3 runs (128 to 152 atoms): 98 to 293 s each on 16 vCPUs (AMD EPYC, Intel Xeon).", "r²SCAN relaxation, 19 runs (128 to 153 atoms): 177 to 2,609 s each on 8 vCPUs (AMD EPYC, AMD EPYC 9755, Intel Xeon).", "r²SCAN single point, with a search for lower electronic states, in the DFT code, 9 runs (128 to 153 atoms): 340 to 3,298 s each on 16 vCPUs (AMD EPYC, Intel Xeon).", "r²SCAN single point, with a search for lower electronic states, in the DFT code, 2 runs (128 to 152 atoms): 34 to 59 s each on one H200.", "PBEsol stresses of the perfect crystal, for its lattice, in the DFT code (1 atoms): 5 s on 16 vCPUs (AMD EPYC).", "PBEsol single point, with a search for lower electronic states, in the DFT code, 3 runs (128 to 152 atoms): 20 to 30 s each on one H200.", "PBEsol single point, with a search for lower electronic states, in the DFT code, 4 runs (128 to 153 atoms): 144 to 1,217 s each on 16 vCPUs (AMD EPYC, Intel Xeon).", "RPBE stresses of the perfect crystal, for its lattice, in the DFT code (1 atoms): 4 s on 16 vCPUs (AMD EPYC).", "RPBE single point, with a search for lower electronic states, in the DFT code, 3 runs (128 to 152 atoms): 16 to 26 s each on one H200.", "RPBE single point, with a search for lower electronic states, in the DFT code, 4 runs (128 to 153 atoms): 100 to 981 s each on 16 vCPUs (AMD EPYC, Intel Xeon).", "r²SCAN relaxation (152 atoms): 21 s on one H200.", "r²SCAN relaxation, 6 runs (151 to 153 atoms): 333 to 1,023 s each on 16 vCPUs (AMD EPYC, Intel Xeon)."]}